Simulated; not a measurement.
{"series": "On α-PdCl₂(110), one Pd atom takes one NH₃ after another", "what_changes": "their number", "about": "These values are gathered from the members' own records, and the series may have further members that aren't given here. A pair of members is compared in the methods that have both. The methods disagree on it if two put it in opposite orders, each by more than any stated margin, and it's otherwise too close to tell if one is within that margin. Signs are counted likewise. A percentage is null where the mean size is within the margin. Agreement between methods doesn't show that they're right.", "quantities": [{"quantity": "the energy to take up the last ligand, in eV", "methods_and_checks": ["A model of a step in thermal atomic layer etching. Materials and reagents are varied systematically, so this pair needn't be a known or workable etch. Each value is the energy of its equation's right side less the left, so a large positive one is a very unfavourable step. What isn't in square brackets is a gas. Each gas is the one written molecule, though some would condense or form dimers, as those of Al and Ga do strongly. Plane-wave PAW DFT, with no zero-point terms. Learned potentials proposed the structures, r²SCAN+rVV10 converged them, and any other method is a single point on those. RPBE has no dispersion term, so can put a state that dispersion binds, as it does a large adsorbed molecule, far too high. This sort of step hasn't been checked against measurements on surfaces. With two or more ligands on the atom, one search alone can miss a far lower form. "], "members": [{"member": "1", "note": "[surface] + NH₃ → [Pd with 1 NH₃]. With 1 NH₃, 1 of the surface's own Cl has gone to a new site, and that state's energy includes this, on which the methods can differ much.", "r²SCAN+rVV10": -0.51, "HSE06-D3(BJ)": -0.45, "rev-vdW-DF2": -0.52, "RPBE": -0.44}, {"member": "2", "note": "[Pd with 1 NH₃] + NH₃ → [Pd with 2 NH₃]. With 1 NH₃, 1 of the surface's own Cl has gone to a new site, and that state's energy includes this, on which the methods can differ much. With 2 NH₃, 1 of the surface's own Cl has gone to a new site, and that state's energy includes this, on which the methods can differ much.", "r²SCAN+rVV10": -1.25, "HSE06-D3(BJ)": -1.19, "rev-vdW-DF2": -1.24, "RPBE": -1.31}], "agreement": {"margin": 0.03, "all methods but RPBE": {"on_each_member's_sign": {"agree": 2, "disagree": 0}, "on_each_pair's_order": {"agree": 1, "disagree": 0}}, "all methods": {"on_each_member's_sign": {"agree": 2, "disagree": 0}, "on_each_pair's_order": {"agree": 1, "disagree": 0}}, "HSE06-D3(BJ) against r²SCAN+rVV10": {"on_each_member's_sign": {"agree": 2, "disagree": 0}, "on_each_pair's_order": {"agree": 1, "disagree": 0}, "mean_difference": 0.06, "mean_absolute_difference_as_percent_of_the_mean_size": 6.8, "mean_absolute_difference_in_changes_between_members_as_percent_of_their_mean_size": 0.0}, "rev-vdW-DF2 against r²SCAN+rVV10": {"on_each_member's_sign": {"agree": 2, "disagree": 0}, "on_each_pair's_order": {"agree": 1, "disagree": 0}, "mean_difference": 0.0, "mean_absolute_difference_as_percent_of_the_mean_size": 1.1, "mean_absolute_difference_in_changes_between_members_as_percent_of_their_mean_size": 2.7}, "RPBE against r²SCAN+rVV10": {"on_each_member's_sign": {"agree": 2, "disagree": 0}, "on_each_pair's_order": {"agree": 1, "disagree": 0}, "mean_difference": 0.005, "mean_absolute_difference_as_percent_of_the_mean_size": 7.4, "mean_absolute_difference_in_changes_between_members_as_percent_of_their_mean_size": 17.6}}}, {"quantity": "the energy for the atom to leave with its ligands, in eV", "methods_and_checks": ["A model of a step in thermal atomic layer etching. Materials and reagents are varied systematically, so this pair needn't be a known or workable etch. Each value is the energy of its equation's right side less the left, so a large positive one is a very unfavourable step. What isn't in square brackets is a gas. Each gas is the one written molecule, though some would condense or form dimers, as those of Al and Ga do strongly. Plane-wave PAW DFT, with no zero-point terms. Learned potentials proposed the structures, r²SCAN+rVV10 converged them, and any other method is a single point on those. RPBE has no dispersion term, so can put a state that dispersion binds, as it does a large adsorbed molecule, far too high. This sort of step hasn't been checked against measurements on surfaces. With two or more ligands on the atom, one search alone can miss a far lower form. "], "members": [{"member": "1", "note": "[Pd with 1 NH₃] → [vacancy] + PdCl₂(NH₃). With 1 NH₃, 1 of the surface's own Cl has gone to a new site, and that state's energy includes this, on which the methods can differ much. In r²SCAN+rVV10 the vacancy can heal by 1.3 eV.", "r²SCAN+rVV10": 4.06, "HSE06-D3(BJ)": 4.29, "rev-vdW-DF2": 3.55, "RPBE": 1.52}, {"member": "2", "note": "[Pd with 2 NH₃] → [vacancy] + PdCl₂(NH₃)₂. With 2 NH₃, 1 of the surface's own Cl has gone to a new site, and that state's energy includes this, on which the methods can differ much. In r²SCAN+rVV10 the vacancy can heal by 1.3 eV.", "r²SCAN+rVV10": 3.25, "HSE06-D3(BJ)": 3.51, "rev-vdW-DF2": 2.84, "RPBE": 1.25}], "agreement": {"margin": 0.03, "all methods but RPBE": {"on_each_member's_sign": {"agree": 2, "disagree": 0}, "on_each_pair's_order": {"agree": 1, "disagree": 0}}, "all methods": {"on_each_member's_sign": {"agree": 2, "disagree": 0}, "on_each_pair's_order": {"agree": 1, "disagree": 0}}, "HSE06-D3(BJ) against r²SCAN+rVV10": {"on_each_member's_sign": {"agree": 2, "disagree": 0}, "on_each_pair's_order": {"agree": 1, "disagree": 0}, "mean_difference": 0.245, "mean_absolute_difference_as_percent_of_the_mean_size": 6.7, "mean_absolute_difference_in_changes_between_members_as_percent_of_their_mean_size": 3.7}, "rev-vdW-DF2 against r²SCAN+rVV10": {"on_each_member's_sign": {"agree": 2, "disagree": 0}, "on_each_pair's_order": {"agree": 1, "disagree": 0}, "mean_difference": -0.46, "mean_absolute_difference_as_percent_of_the_mean_size": 12.6, "mean_absolute_difference_in_changes_between_members_as_percent_of_their_mean_size": 12.3}, "RPBE against r²SCAN+rVV10": {"on_each_member's_sign": {"agree": 2, "disagree": 0}, "on_each_pair's_order": {"agree": 1, "disagree": 0}, "mean_difference": -2.27, "mean_absolute_difference_as_percent_of_the_mean_size": 62.1, "mean_absolute_difference_in_changes_between_members_as_percent_of_their_mean_size": 66.7}}}, {"quantity": "the energy of the whole removal from this site, in eV", "methods_and_checks": ["A model of a step in thermal atomic layer etching. Materials and reagents are varied systematically, so this pair needn't be a known or workable etch. Each value is the energy of its equation's right side less the left, so a large positive one is a very unfavourable step. What isn't in square brackets is a gas. Each gas is the one written molecule, though some would condense or form dimers, as those of Al and Ga do strongly. Plane-wave PAW DFT, with no zero-point terms. Learned potentials proposed the structures, r²SCAN+rVV10 converged them, and any other method is a single point on those. RPBE has no dispersion term, so can put a state that dispersion binds, as it does a large adsorbed molecule, far too high. This sort of step hasn't been checked against measurements on surfaces. With two or more ligands on the atom, one search alone can miss a far lower form. "], "members": [{"member": "1", "note": "[surface] + NH₃ → [vacancy] + PdCl₂(NH₃). In r²SCAN+rVV10 the vacancy can heal by 1.3 eV.", "r²SCAN+rVV10": 3.56, "HSE06-D3(BJ)": 3.84, "rev-vdW-DF2": 3.03, "RPBE": 1.07}, {"member": "2", "note": "[surface] + 2 NH₃ → [vacancy] + PdCl₂(NH₃)₂. In r²SCAN+rVV10 the vacancy can heal by 1.3 eV.", "r²SCAN+rVV10": 1.49, "HSE06-D3(BJ)": 1.87, "rev-vdW-DF2": 1.08, "RPBE": -0.5}], "agreement": {"margin": 0.03, "all methods but RPBE": {"on_each_member's_sign": {"agree": 2, "disagree": 0}, "on_each_pair's_order": {"agree": 1, "disagree": 0}}, "all methods": {"on_each_member's_sign": {"agree": 1, "disagree": 1}, "on_each_pair's_order": {"agree": 1, "disagree": 0}}, "HSE06-D3(BJ) against r²SCAN+rVV10": {"on_each_member's_sign": {"agree": 2, "disagree": 0}, "on_each_pair's_order": {"agree": 1, "disagree": 0}, "mean_difference": 0.33, "mean_absolute_difference_as_percent_of_the_mean_size": 13.1, "mean_absolute_difference_in_changes_between_members_as_percent_of_their_mean_size": 4.8}, "rev-vdW-DF2 against r²SCAN+rVV10": {"on_each_member's_sign": {"agree": 2, "disagree": 0}, "on_each_pair's_order": {"agree": 1, "disagree": 0}, "mean_difference": -0.47, "mean_absolute_difference_as_percent_of_the_mean_size": 18.6, "mean_absolute_difference_in_changes_between_members_as_percent_of_their_mean_size": 5.8}, "RPBE against r²SCAN+rVV10": {"on_each_member's_sign": {"agree": 1, "disagree": 1}, "on_each_pair's_order": {"agree": 1, "disagree": 0}, "mean_difference": -2.24, "mean_absolute_difference_as_percent_of_the_mean_size": 88.7, "mean_absolute_difference_in_changes_between_members_as_percent_of_their_mean_size": 24.2}}}, {"quantity": "the energy of the whole removal from the bulk crystal, in eV", "methods_and_checks": ["A model of a step in thermal atomic layer etching. Materials and reagents are varied systematically, so this pair needn't be a known or workable etch. Each value is the energy of its equation's right side less the left, so a large positive one is a very unfavourable step. What isn't in square brackets is a gas. Each gas is the one written molecule, though some would condense or form dimers, as those of Al and Ga do strongly. Plane-wave PAW DFT, with no zero-point terms. Learned potentials proposed the structures, r²SCAN+rVV10 converged them, and any other method is a single point on those. RPBE has no dispersion term, so can put a state that dispersion binds, as it does a large adsorbed molecule, far too high. This sort of step hasn't been checked against measurements on surfaces. With two or more ligands on the atom, one search alone can miss a far lower form. "], "members": [{"member": "1", "note": "[Pd's share of the crystal] + NH₃ → PdCl₂(NH₃).", "r²SCAN+rVV10": 1.26, "HSE06-D3(BJ)": 1.3, "rev-vdW-DF2": 1.1, "RPBE": 0.18}, {"member": "2", "note": "[Pd's share of the crystal] + 2 NH₃ → PdCl₂(NH₃)₂.", "r²SCAN+rVV10": -0.8, "HSE06-D3(BJ)": -0.67, "rev-vdW-DF2": -0.85, "RPBE": -1.4}], "agreement": {"margin": 0.03, "all methods but RPBE": {"on_each_member's_sign": {"agree": 2, "disagree": 0}, "on_each_pair's_order": {"agree": 1, "disagree": 0}}, "all methods": {"on_each_member's_sign": {"agree": 2, "disagree": 0}, "on_each_pair's_order": {"agree": 1, "disagree": 0}}, "HSE06-D3(BJ) against r²SCAN+rVV10": {"on_each_member's_sign": {"agree": 2, "disagree": 0}, "on_each_pair's_order": {"agree": 1, "disagree": 0}, "mean_difference": 0.085, "mean_absolute_difference_as_percent_of_the_mean_size": 8.3, "mean_absolute_difference_in_changes_between_members_as_percent_of_their_mean_size": 4.4}, "rev-vdW-DF2 against r²SCAN+rVV10": {"on_each_member's_sign": {"agree": 2, "disagree": 0}, "on_each_pair's_order": {"agree": 1, "disagree": 0}, "mean_difference": -0.105, "mean_absolute_difference_as_percent_of_the_mean_size": 10.2, "mean_absolute_difference_in_changes_between_members_as_percent_of_their_mean_size": 5.3}, "RPBE against r²SCAN+rVV10": {"on_each_member's_sign": {"agree": 2, "disagree": 0}, "on_each_pair's_order": {"agree": 1, "disagree": 0}, "mean_difference": -0.84, "mean_absolute_difference_as_percent_of_the_mean_size": 81.6, "mean_absolute_difference_in_changes_between_members_as_percent_of_their_mean_size": 23.3}}}]}